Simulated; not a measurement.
{"subject": "Diffusion of the Co interstitial along the coincidence interface of Si-terminated CoSi2(111) with Si-terminated 3C-SiC(111)", "series": ["Interstitials diffusing along the coincidence interface of Si-terminated CoSi2(111) with Si-terminated 3C-SiC(111), in which the moving element changes", "Diffusion of the Co interstitial along interfaces of CoSi2 (fluorite), in which the liner or cap changes"], "method": "Plane-wave PAW r²SCAN, at a cutoff of 510 eV, with no spin–orbit coupling, zero-point energy, tunnelling or entropy. The periodic cell has 212 sites and one defect, 11.3 Å from its images. Its size is fixed, as are the atoms at its second interface, 12.5 Å away through the CoSi2 and 10.1 Å on the other side. The perfect crystal's cell has 96 sites, and meshes that are about as dense. A learned potential proposed the defect's forms and the hops between them, some of several atoms at once, from 4.5 Å into the CoSi2, where heights are negative, to 1.0 Å beyond the interface. An optimiser of ours then relaxed on r²SCAN's forces the forms that might be lowest, and the forms and saddles of the lowest routes, aiming at 0.03 eV/Å, on 4 k-points and with a Gaussian smearing of 0.25 eV. Those runs had no spin. Each relaxed hop was traced from end to end, in steps that move no atom by more than about 1 Å, so a short one may have no points but its ends and its top. No frequencies were calculated. Each energy is a single point on 25 k-points, with a search for lower electronic states, extrapolated from a smearing of 0.15 eV. There the program solves a few k-points and interpolates to the rest, and the search's trials take a coarser mesh. The other methods are such single points on r²SCAN's deciding structures, on 25 k-points, scaled to their own volume of CoSi2: PBEsol (390 eV, lengths × 0.9993) and RPBE (390 eV, lengths × 1.0144). Lengths, charges and moments are r²SCAN's. A route is a chain of hops that carries the defect on without end, at least partly along the named direction, and its migration barrier is its highest point over that defect's lowest form. Forms with Co on the other element's site, beside an extra atom of that, were sought too, and a barrier counts from one if it's lowest. Hops to them weren't sought systematically, though any that turned up count, and that atom wasn't followed away. The clean interface has the crystal's composition, and a strongly bound defect may mean that a real one doesn't. Each migration barrier counts from the lowest state in its own cell, so where the interface binds the mover it can have a higher one than the crystal and still carry more.", "known_errors": "In random cases without a gap, a second search, twice as hard and on another potential, changed the easiest direction's value by 0.03 eV on average (2% of the mean value), and by over 0.1 eV in 4 of 32, and the other direction's by 0.02 eV on average (1% of the mean value), and by over 0.1 eV in 3 of 32. In tests, mostly of metals' grain boundaries, a new search in a cell of about twice the area changed the easiest direction's value by 0.15 eV on average (8% of the mean value), and by over 0.1 eV in 7 of 12, and the other direction's by 0.13 eV on average (6% of the mean value), and by over 0.1 eV in 3 of 11. One ordered boundary or interface at 0 K isn't a real one, which is more disordered and has many routes. ", "lab_check": "This sort missed its lab check, of activation energies along wires' interfaces. Differences between liners or caps were off by 0.39 eV, or 128% of their measured size. Real liners and caps are often amorphous, and ours are crystals.", "clean_interface": {"method": "r²SCAN", "surface_cells_of_wire_and_partner": [9, 13], "angle_between_their_shortest_lattice_vectors_deg": 13.9, "wire_strain_percent": 0, "partner_principal_strains_percent": [1.5, 1.5], "wire_thickness_A": 12.5, "partner_thickness_A": 10.2, "wire_atoms_in_a_full_layer": 27, "wire_atoms_added_at_the_interface": 0, "wires_outer_layers": [{"atoms": 27, "spacing_from_the_partners_first_layer_A": 2.81}], "pairs_across_the_interface": {"Co-C": {"shortest_A": 3.48}, "Co-Si": {"shortest_A": 2.53, "within_2.84_A": {"pairs_per_nm2": 5.4, "mean_A": 2.58}}, "Si-C": {"shortest_A": 2.94}, "Si-Si": {"shortest_A": 2.36, "within_2.66_A": {"pairs_per_nm2": 8.2, "mean_A": 2.46}}}, "a_layer_of_the_wire": "It has 3 planes, over which its values are means. The outermost plane is 2.18 Å from the partner's first layer.", "work_of_separation_J_m2": 2.98, "work_of_parting_one_layer_within_the_wire_J_m2": 3.09, "found_by": "learned potentials' searches over translations and the number of the wire's formula units, with the lowest forms relaxed in r²SCAN. The orientation and termination were chosen, and the interface was kept sharp."}, "doubts": ["Some of these results are doubtful; see the notes after them."], "in_the_perfect_crystal": [{"defect": "the Co interstitial", "searched": {"PET-OMAT": {"starts": 148, "forms": 12, "paths": 334}, "r²SCAN": {"forms": 8, "paths": 1}}, "forms": [{"form": "A", "atoms_between_sites": ["Co"], "Co_atom_farthest_off_a_site": {"neighbours_A": {"Si": [2.41, 2.41, 2.41, 2.41, 2.41, 2.41, 2.41, 2.42], "Co": [2.58, 2.58, 2.58, 2.58, 2.58, 2.58]}, "next_atom_beyond_those_A": 4.4, "Voronoi_volume_A3": 10.1, "from_the_nearest_Co_site_A": 2.66, "Bader_charge_e": -0.16}, "host_atoms_well_off_their_sites": 1, "over_the_lowest_form_eV": {"r²SCAN": 0.0}}, {"form": "B", "atoms_between_sites": ["Co", "Co"], "Co_atom_farthest_off_a_site": {"neighbours_A": {"Si": [2.4, 2.4, 2.41, 2.42, 2.42, 2.43, 2.44, 2.49], "Co": [2.55, 2.57, 2.57, 2.58, 2.59, 2.59]}, "next_atom_beyond_those_A": 4.31, "Voronoi_volume_A3": 10.2, "from_the_nearest_Co_site_A": 2.64, "Bader_charge_e": -0.15}, "host_atoms_well_off_their_sites": 2, "over_the_lowest_form_eV": {"r²SCAN": 1.27}}, {"form": "C", "atoms_between_sites": ["Co", "Co"], "Co_atom_farthest_off_a_site": {"neighbours_A": {"Si": [2.33, 2.34, 2.35, 2.36, 2.44, 2.44, 2.45, 2.45], "Co": [2.57, 2.58, 2.59, 2.61, 2.63]}, "next_atom_beyond_those_A": 3.69, "Voronoi_volume_A3": 10.4, "from_the_nearest_Co_site_A": 2.6, "Bader_charge_e": -0.3}, "host_atoms_well_off_their_sites": 2, "over_the_lowest_form_eV": {"r²SCAN": 1.5}}, {"form": "D", "atoms_between_sites": ["Co", "Co"], "Co_atom_farthest_off_a_site": {"neighbours_A": {"Si": [2.39, 2.39, 2.4, 2.4, 2.41, 2.41, 2.41, 2.41], "Co": [2.58, 2.58, 2.6, 2.6, 2.61, 2.61]}, "next_atom_beyond_those_A": 3.88, "Voronoi_volume_A3": 10.1, "from_the_nearest_Co_site_A": 2.65, "Bader_charge_e": -0.2}, "host_atoms_well_off_their_sites": 2, "over_the_lowest_form_eV": {"r²SCAN": 1.66}}, {"form": "E", "atoms_between_sites": ["Co", "Co"], "Co_atom_farthest_off_a_site": {"neighbours_A": {"Si": [2.27, 2.27, 2.27, 2.27, 2.57, 2.57, 2.57, 2.57], "Co": [2.6, 2.6, 2.6, 2.6, 2.9]}, "next_atom_beyond_those_A": 4.25, "Voronoi_volume_A3": 10.9, "from_the_nearest_Co_site_A": 2.39, "Bader_charge_e": -0.37}, "host_atoms_well_off_their_sites": 2, "over_the_lowest_form_eV": {"r²SCAN": 1.71}}, {"form": "F", "atoms_between_sites": ["Co", "Co"], "Co_atom_farthest_off_a_site": {"neighbours_A": {"Si": [2.4, 2.4, 2.4, 2.4, 2.41, 2.41, 2.41, 2.41], "Co": [2.58, 2.59, 2.6, 2.6, 2.6, 2.6]}, "next_atom_beyond_those_A": 4.39, "Voronoi_volume_A3": 10.1, "from_the_nearest_Co_site_A": 2.66, "Bader_charge_e": -0.18}, "host_atoms_well_off_their_sites": 2, "over_the_lowest_form_eV": {"r²SCAN": 1.82}}, {"form": "G", "atoms_between_sites": ["Co", "Co", "Co"], "Co_atom_farthest_off_a_site": {"neighbours_A": {"Si": [2.31, 2.32, 2.35, 2.35, 2.39, 2.39, 2.4, 2.4], "Co": [2.58, 2.58, 2.59, 2.59]}, "next_atom_beyond_those_A": 3.7, "Voronoi_volume_A3": 10.2, "from_the_nearest_Co_site_A": 2.65, "Bader_charge_e": -0.4}, "host_atoms_well_off_their_sites": 3, "over_the_lowest_form_eV": {"r²SCAN": 2.73}}, {"form": "H", "atoms_between_sites": ["Co", "Co", "Co"], "Co_atom_farthest_off_a_site": {"neighbours_A": {"Si": [2.34, 2.36, 2.38, 2.42, 2.43, 2.43, 2.44, 2.46], "Co": [2.54, 2.56, 2.56, 2.58, 2.72]}, "next_atom_beyond_those_A": 4.25, "Voronoi_volume_A3": 10.4, "from_the_nearest_Co_site_A": 2.59, "Bader_charge_e": -0.25}, "host_atoms_well_off_their_sites": 3, "over_the_lowest_form_eV": {"r²SCAN": 2.85}}], "main_hops": [{"hop": 1, "between_forms": ["A", "E"], "atoms_that_move_A": [["Co", 2.47]], "Co_at_the_top": {"neighbours_A": {"Si": [2.17, 2.17, 2.17, 2.17]}, "next_atom_beyond_those_A": 2.92, "Voronoi_volume_A3": 13.6, "Bader_charge_e": -0.78}, "top_over_its_two_ends_eV": {"r²SCAN": [2.7, 0.99]}, "top_over_the_lowest_form_eV": {"r²SCAN": 2.7}}], "lowest_route_in_any_direction": {"hops_in_a_repeat": 2, "repeat_A": 5.32, "highest_hop": 1, "migration_barrier_eV": {"r²SCAN": 2.7, "PBEsol": 2.58, "RPBE": 2.33}}}], "at_the_interface": [{"defect": "the Co interstitial", "searched": {"PET-OMAT": {"starts": 269, "forms": 92, "paths": 826}, "r²SCAN": {"forms": 13, "paths": 4, "further_tops_looked_at": 55}}, "forms": [{"form": "A", "atoms_between_sites": ["Co"], "Co_atom_farthest_off_a_site": {"height_A": -3.22, "neighbours_A": {"Si": [2.34, 2.41, 2.41, 2.42, 2.42, 2.44, 2.45, 2.46], "Co": [2.51, 2.56, 2.57, 2.57, 2.62, 2.63]}, "next_atom_beyond_those_A": 4.3, "Voronoi_volume_A3": 10.1, "from_the_nearest_Co_site_A": 2.47, "Bader_charge_e": -0.17}, "host_atoms_well_off_their_sites": 1, "over_the_lowest_form_eV": {"r²SCAN": 0.0}}, {"form": "B", "atoms_between_sites": ["Co", "Si"], "Co_atom_farthest_off_a_site": {"height_A": -3.29, "neighbours_A": {"Si": [2.3, 2.36, 2.36, 2.38, 2.44, 2.46, 2.48], "Co": [2.55, 2.57, 2.59, 2.6, 2.63, 2.68]}, "next_atom_beyond_those_A": 3.12, "Voronoi_volume_A3": 10.8, "from_the_nearest_Co_site_A": 2.52}, "host_atoms_well_off_their_sites": 2, "over_the_lowest_form_eV": {"r²SCAN": 0.19}}, {"form": "C", "atoms_between_sites": ["Co"], "Co_atom_farthest_off_a_site": {"height_A": -0.26, "neighbours_A": {"C": [2.03], "Si": [2.29, 2.29, 2.29, 2.33, 2.33, 2.33, 2.36], "Co": [2.58, 2.58, 2.58]}, "next_atom_beyond_those_A": 3.69, "Voronoi_volume_A3": 9.7, "from_the_nearest_Co_site_A": 2.47, "Bader_charge_e": -0.5, "moment_muB": 0.42}, "host_atoms_well_off_their_sites": 1, "over_the_lowest_form_eV": {"r²SCAN": 0.2}}, {"form": "D", "atoms_between_sites": ["Co"], "Co_atom_farthest_off_a_site": {"height_A": -3.31, "neighbours_A": {"Si": [2.28, 2.32, 2.34, 2.37, 2.43, 2.44, 2.48, 2.48], "Co": [2.53, 2.56, 2.57, 2.57, 2.6, 2.68]}, "next_atom_beyond_those_A": 4.22, "Voronoi_volume_A3": 9.9, "from_the_nearest_Co_site_A": 2.58}, "host_atoms_well_off_their_sites": 1, "over_the_lowest_form_eV": {"r²SCAN": 0.37}}, {"form": "E", "atoms_between_sites": ["Co"], "Co_atom_farthest_off_a_site": {"height_A": -3.21, "neighbours_A": {"Si": [2.35, 2.38, 2.38, 2.38, 2.4, 2.42, 2.43, 2.44], "Co": [2.57, 2.57, 2.6, 2.6, 2.61, 2.64]}, "next_atom_beyond_those_A": 4.26, "Voronoi_volume_A3": 10.1, "from_the_nearest_Co_site_A": 2.47, "Bader_charge_e": -0.21}, "host_atoms_well_off_their_sites": 1, "over_the_lowest_form_eV": {"r²SCAN": 0.45}}, {"form": "F", "atoms_between_sites": ["Co"], "Co_atom_farthest_off_a_site": {"height_A": -0.81, "neighbours_A": {"Si": [2.05, 2.12, 2.23, 2.23, 2.23], "Co": [2.39, 2.39, 2.39]}, "next_atom_beyond_those_A": 3.24, "Voronoi_volume_A3": 10.3, "from_the_nearest_Co_site_A": 2.27, "Bader_charge_e": -1.24}, "host_atoms_well_off_their_sites": 1, "over_the_lowest_form_eV": {"r²SCAN": 0.59}}, {"form": "G", "atoms_between_sites": ["Co", "Si"], "Co_atom_farthest_off_a_site": {"height_A": -0.35, "neighbours_A": {"Si": [2.13, 2.25, 2.29, 2.32, 2.42, 2.52, 2.68], "C": [2.15], "Co": [2.48, 2.53, 2.55]}, "next_atom_beyond_those_A": 3.39, "Voronoi_volume_A3": 10.1, "from_the_nearest_Co_site_A": 2.21, "Bader_charge_e": -0.62}, "host_atoms_well_off_their_sites": 1, "over_the_lowest_form_eV": {"r²SCAN": 0.62}}, {"form": "H", "atoms_between_sites": ["Co"], "Co_atom_farthest_off_a_site": {"height_A": -3.2, "neighbours_A": {"Si": [2.31, 2.35, 2.36, 2.37, 2.41, 2.41, 2.44, 2.48], "Co": [2.57, 2.59, 2.6, 2.61, 2.62, 2.68]}, "next_atom_beyond_those_A": 4.23, "Voronoi_volume_A3": 10.0, "from_the_nearest_Co_site_A": 2.53, "Bader_charge_e": -0.24}, "host_atoms_well_off_their_sites": 1, "over_the_lowest_form_eV": {"r²SCAN": 0.66}}, {"form": "I", "atoms_between_sites": ["Co"], "Co_atom_farthest_off_a_site": {"height_A": -0.36, "neighbours_A": {"Si": [2.12, 2.27, 2.28, 2.31, 2.42, 2.43], "C": [2.2], "Co": [2.47, 2.55, 2.6]}, "next_atom_beyond_those_A": 2.87, "Voronoi_volume_A3": 10.3, "from_the_nearest_Co_site_A": 2.38, "Bader_charge_e": -0.53, "moment_muB": 0.47}, "host_atoms_well_off_their_sites": 1, "over_the_lowest_form_eV": {"r²SCAN": 0.84}}, {"form": "J", "atoms_between_sites": ["Co"], "Co_atom_farthest_off_a_site": {"height_A": -0.52, "neighbours_A": {"Si": [2.22, 2.29, 2.29, 2.29, 2.45, 2.45, 2.45], "Co": [2.52, 2.52, 2.52]}, "next_atom_beyond_those_A": 2.98, "Voronoi_volume_A3": 10.9, "from_the_nearest_Co_site_A": 2.56, "Bader_charge_e": -0.33, "moment_muB": 0.49}, "host_atoms_well_off_their_sites": 1, "over_the_lowest_form_eV": {"r²SCAN": 0.89}}, {"form": "K", "atoms_between_sites": ["Co"], "Co_atom_farthest_off_a_site": {"height_A": -0.04, "neighbours_A": {"C": [1.93], "Si": [2.17, 2.19, 2.21, 2.33, 2.34, 2.39], "Co": [2.35]}, "next_atom_beyond_those_A": 3.27, "Voronoi_volume_A3": 11.1, "from_the_nearest_Co_site_A": 1.85, "Bader_charge_e": -0.54}, "host_atoms_well_off_their_sites": 1, "over_the_lowest_form_eV": {"r²SCAN": 1.27}}, {"form": "L", "atoms_between_sites": ["Co", "Co", "Si"], "Co_atom_farthest_off_a_site": {"height_A": -1.02, "neighbours_A": {"Si": [2.13, 2.23, 2.25], "Co": [2.28]}, "next_atom_beyond_those_A": 2.52, "Voronoi_volume_A3": 13.1, "from_the_nearest_Co_site_A": 1.42, "moment_muB": 0.69}, "host_atoms_well_off_their_sites": 2, "over_the_lowest_form_eV": {"r²SCAN": 2.17}}], "main_hops": [{"hop": 1, "between_forms": ["I", "F"], "atoms_that_move_A": [["Co", 2.61], ["Co", 2.36]], "Co_at_the_top": {"height_A": -0.97, "neighbours_A": {"Si": [2.08, 2.1, 2.21, 2.21], "Co": [2.32]}, "next_atom_beyond_those_A": 2.57, "Voronoi_volume_A3": 11.9, "moment_muB": 0.35}, "top_over_its_two_ends_eV": {"r²SCAN": [1.08, 1.33]}, "top_over_the_lowest_form_eV": {"r²SCAN": 1.92}}, {"hop": 2, "between_forms": ["J", "K"], "atoms_that_move_A": [["Co", 1.98]], "Co_at_the_top": {"height_A": -0.2, "neighbours_A": {"C": [2.06], "Si": [2.11, 2.16, 2.21, 2.3, 2.58], "Co": [2.43]}, "next_atom_beyond_those_A": 2.87, "Voronoi_volume_A3": 11.6, "Bader_charge_e": -0.63}, "top_over_its_two_ends_eV": {"r²SCAN": [1.26, 0.88]}, "top_over_the_lowest_form_eV": {"r²SCAN": 2.15}}, {"hop": 3, "between_forms": ["I", "L"], "atoms_that_move_A": [["Co", 2.33], ["Si", 1.31], ["Co", 0.92]], "Co_at_the_top": {"height_A": -0.72, "neighbours_A": {"Si": [2.11, 2.33, 2.34, 2.49, 2.55], "Co": [2.25, 2.54]}, "next_atom_beyond_those_A": 2.93, "Voronoi_volume_A3": 12.5, "Bader_charge_e": -0.5, "moment_muB": 0.87}, "top_over_its_two_ends_eV": {"r²SCAN": [1.52, 0.19]}, "top_over_the_lowest_form_eV": {"r²SCAN": 2.36}}, {"hop": 4, "between_forms": ["K", "L"], "atoms_that_move_A": [["Co", 1.73], ["Si", 1.42]], "Co_at_the_top": {"height_A": -0.52, "neighbours_A": {"Si": [2.16, 2.26, 2.32, 2.51, 2.55, 2.64], "Co": [2.25], "C": [2.46]}, "next_atom_beyond_those_A": 2.9, "Voronoi_volume_A3": 12.4, "Bader_charge_e": -0.43, "moment_muB": 0.96}, "top_over_its_two_ends_eV": {"r²SCAN": [1.26, 0.36]}, "top_over_the_lowest_form_eV": {"r²SCAN": 2.53}}], "lowest_route_along_[-101]": {"hops_in_a_repeat": 8, "repeat_A": {"[-101]": 5.64, "[1-21]": 9.77}, "highest_hop": 4, "migration_barrier_eV": {"r²SCAN": 2.53, "PBEsol": 2.59, "RPBE": 2.26}}, "lowest_route_along_[1-21]": {"hops_in_a_repeat": 8, "repeat_A": {"[-101]": 5.64, "[1-21]": 9.77}, "highest_hop": 4, "migration_barrier_eV": {"r²SCAN": 2.53, "PBEsol": 2.59, "RPBE": 2.26}}}], "result": {"in the perfect crystal": {"migration_barrier_eV": {"r²SCAN": 2.7, "PBEsol": 2.58, "RPBE": 2.33}}, "along [-101]": {"migration_barrier_eV": {"r²SCAN": 2.53, "PBEsol": 2.59, "RPBE": 2.26}}, "along [1-21]": {"migration_barrier_eV": {"r²SCAN": 2.53, "PBEsol": 2.59, "RPBE": 2.26}}, "easiest_top_over_the_lowest_state_in_the_perfect_crystal_eV": {"r²SCAN": 2.73, "PBEsol": 2.8, "RPBE": 2.37}, "easiest_direction_less_the_perfect_crystal_eV": {"PBEsol": 0.0}, "with_the_segregation_energy_counted": {"about": "That difference plus the segregation energy is the change in the activation energy of the flux that this defect carries, while it's dilute and in equilibrium with the perfect crystal. A strongly bound one soon fills its sites, and then gains less. Another defect may carry more.", "easiest_direction_less_the_perfect_crystal_eV": {"r²SCAN": 0.03, "PBEsol": 0.21, "RPBE": 0.04}, "agreement": "In PBEsol that flux has a higher activation energy along the interface. In r²SCAN and RPBE the difference is within 0.05 eV of zero. They span 0.18 eV, or 86% of the largest."}, "log10_rates": {"about": "The common logarithm of (kT/h) exp(−E/kT), per second, with that migration barrier as E. The prefactor is assumed, and entropies and correlation are left out, so it may be off by a few powers of ten. It's for a defect that is already there.", "at_100_C": {"easiest direction": {"r²SCAN": -21.3, "PBEsol": -22.1, "RPBE": -17.6, "spread": 4.5}, "perfect crystal": {"r²SCAN": -23.6, "PBEsol": -22.0, "RPBE": -18.6, "spread": 5.0}}, "at_400_C": {"easiest direction": {"r²SCAN": -5.8, "PBEsol": -6.2, "RPBE": -3.8, "spread": 2.4}, "perfect crystal": {"r²SCAN": -7.1, "PBEsol": -6.2, "RPBE": -4.3, "spread": 2.8}}}}, "structures": {"of": "the Co interstitial, at the interface, relaxed in r²SCAN", "cell_A": [[11.2757, 0.0, 0.0], [-5.6379, 9.765, 0.0], [0.0, 0.0, 22.6216]], "interface_at_z_A": 11.31, "symbols": "Si Si Si Si Si Si Si Si Si Si Si Si Si Si Si Si Si Si Si Si Si Si Si Si Si Si Si Si Si Si Si C C C C C C C C C C C C C Co Co Co Co Co Co Co Co Co Si Si Si Si Si Si Si Si Si Si Si Si Si Si Si Si Si Si Si Si Si Si Si Si Si Si Si Si Si Si Si Si Si Si Si Si Si Si Si Si Si Si Si Si Si Si Si Si Si Si Si Si Si Si Si Si Si Si Si Si Si Si Si Si Si Si Si C C C C C C C C C C C C C Si Si Si Si Si Si Si Si Si Si Si Si Si C C C C C C C C C C C C C Si Si Si Si Si Si Si Si Si Si Si Si Si C C C C C C C C C C C C C Co Co Co Co Co Co Co Co Co Co Co Co Co Co Co Co Co Co Co Co Co Co Co Co Co Co Co Co", "lowest_form_A": [[0.0, 0.0, 22.28], [-1.45, 3.33, 22.35], [-3.43, 6.1, 22.3], [-2.02, 9.36, 22.35], [2.08, 3.74, 22.3], [0.0, 6.51, 22.53], [1.36, 9.69, 22.3], [5.64, 3.26, 22.18], [3.49, 6.84, 22.35], [9.61, 1.35, 1.14], [7.44, 4.28, 1.16], [5.31, 7.64, 1.14], [2.0, 0.78, 1.14], [0.26, 4.25, 1.18], [-2.08, 7.42, 1.18], [5.62, 1.18, 1.16], [3.86, 4.31, 1.16], [1.83, 7.86, 1.18], [9.04, 2.17, 20.0], [0.0, 0.0, 19.83], [0.77, 2.98, 19.95], [-3.44, 7.62, 19.95], [3.0, 0.85, 20.0], [3.9, 3.78, 19.94], [-1.33, 5.28, 19.96], [-0.4, 8.28, 19.96], [6.06, 1.49, 19.94], [6.96, 4.5, 19.94], [1.74, 5.97, 19.96], [2.68, 8.94, 19.95], [4.88, 6.74, 20.0], [-0.99, 3.49, 20.52], [1.18, 1.27, 20.56], [2.13, 4.2, 20.49], [-2.11, 8.88, 20.52], [4.35, 2.07, 20.63], [5.26, 4.96, 20.63], [0.0, 6.51, 20.6], [0.94, 9.51, 20.49], [7.31, 2.73, 20.63], [-3.06, 5.83, 20.49], [3.12, 7.15, 20.52], [9.59, 0.39, 20.56], [6.15, 8.11, 20.56], [3.52, 9.18, 0.22], [7.62, 2.18, 0.18], [5.58, 5.51, 0.18], [-4.07, 8.22, 0.22], [0.56, 2.13, 0.22], [-1.73, 5.23, 0.85], [-0.24, 8.65, 0.85], [3.72, 2.08, 0.18], [1.98, 5.65, 0.85], [-3.84, 8.5, 2.62], [0.18, 2.08, 2.62], [-1.9, 5.34, 3.0], [0.07, 8.57, 2.99], [3.77, 2.07, 2.61], [1.91, 5.26, 2.98], [3.73, 8.75, 2.63], [7.56, 2.11, 2.6], [5.64, 5.38, 2.61], [0.03, -0.09, 4.25], [9.38, 3.17, 4.31], [7.46, 6.44, 4.25], [3.81, -0.09, 4.3], [1.94, 3.07, 4.24], [0.03, 6.4, 4.31], [7.61, -0.04, 4.25], [5.67, 3.14, 4.26], [3.8, 6.36, 4.3], [-1.85, 7.46, 5.76], [1.93, 0.91, 5.75], [0.05, 4.21, 5.8], [1.92, 7.48, 5.78], [5.67, 0.94, 5.76], [3.82, 4.22, 5.74], [5.67, 7.46, 5.75], [9.47, 0.96, 5.66], [7.56, 4.2, 5.77], [-3.72, 8.5, 7.37], [0.15, 2.05, 7.22], [-1.81, 5.26, 7.38], [0.05, 8.54, 7.37], [3.81, 2.02, 7.25], [1.92, 5.28, 7.34], [3.79, 8.46, 7.33], [7.51, 2.08, 7.26], [5.67, 5.28, 7.24], [0.06, 6.36, 8.84], [-1.87, 9.52, 8.85], [1.98, 3.14, 8.8], [3.78, 6.39, 8.84], [7.41, -0.18, 8.85], [5.72, 3.07, 8.82], [7.63, 6.27, 8.83], [0.14, -0.31, 8.9], [-1.72, 3.18, 8.88], [-1.84, 7.35, 10.23], [2.03, 0.81, 10.18], [0.23, 4.01, 10.29], [1.89, 7.46, 10.21], [5.74, 1.02, 10.21], [3.82, 4.13, 10.15], [5.5, 7.34, 10.26], [9.64, 1.01, 10.49], [7.54, 4.18, 10.18], [-3.5, 7.68, 12.31], [-1.39, 5.32, 12.26], [-0.4, 8.32, 12.27], [0.78, 3.13, 12.46], [1.74, 6.03, 12.34], [2.66, 9.02, 12.42], [2.97, 0.86, 12.43], [3.89, 3.83, 12.48], [4.82, 6.83, 12.47], [-0.08, 0.13, 12.51], [6.03, 1.52, 12.48], [6.93, 4.55, 12.45], [9.04, 2.24, 12.51], [-2.16, 8.87, 12.98], [-0.02, 6.54, 12.94], [0.9, 9.53, 13.02], [2.15, 4.32, 13.07], [3.06, 7.27, 13.04], [9.49, 0.52, 13.18], [4.3, 2.07, 13.07], [5.21, 5.07, 13.07], [6.07, 8.14, 13.07], [1.23, 1.37, 13.07], [7.33, 2.78, 13.07], [-3.08, 5.87, 12.99], [-0.97, 3.56, 13.05], [-3.05, 5.83, 14.9], [-0.92, 3.56, 14.93], [-0.02, 6.54, 14.86], [1.26, 1.32, 14.96], [2.15, 4.31, 14.96], [3.03, 7.28, 14.94], [-2.16, 8.82, 14.89], [4.31, 2.05, 14.96], [5.21, 5.06, 14.96], [6.08, 8.08, 14.95], [0.87, 9.53, 14.93], [7.35, 2.78, 14.97], [9.51, 0.52, 15.02], [-1.74, 7.06, 15.51], [0.4, 4.8, 15.53], [1.29, 7.78, 15.53], [2.58, 2.56, 15.57], [3.47, 5.55, 15.57], [4.33, 8.53, 15.57], [4.76, 0.29, 15.55], [5.62, 3.29, 15.57], [6.51, 6.32, 15.55], [-3.89, 9.33, 15.53], [7.77, 1.02, 15.59], [8.64, 4.06, 15.56], [-0.48, 1.8, 15.56], [8.66, 4.02, 17.45], [-0.47, 1.78, 17.44], [0.41, 4.79, 17.43], [-3.89, 9.31, 17.42], [2.57, 2.55, 17.46], [3.48, 5.54, 17.47], [-1.73, 7.05, 17.42], [4.75, 0.28, 17.45], [5.63, 3.28, 17.45], [6.53, 6.3, 17.45], [1.3, 7.76, 17.43], [7.78, 0.99, 17.47], [4.34, 8.51, 17.44], [-1.32, 5.29, 18.06], [0.82, 3.03, 18.05], [1.72, 6.02, 18.06], [3.02, 0.82, 18.08], [3.9, 3.79, 18.07], [4.82, 6.77, 18.09], [-0.43, 8.28, 18.06], [6.04, 1.52, 18.07], [6.94, 4.52, 18.06], [-3.44, 7.57, 18.04], [2.61, 8.99, 18.05], [9.07, 2.24, 18.09], [-0.0, 0.02, 17.98], [5.54, 7.53, 3.41], [9.49, 1.11, 3.38], [7.48, 4.25, 3.45], [-1.88, 7.53, 3.46], [1.96, 0.89, 3.41], [-0.0, 4.21, 3.5], [1.96, 7.48, 3.45], [5.69, 1.0, 3.42], [3.83, 4.2, 3.43], [-3.7, 6.36, 6.55], [0.01, -0.16, 6.6], [-1.79, 0.9, 8.09], [0.04, 6.38, 6.57], [-1.84, 9.59, 6.58], [1.96, 3.13, 6.51], [3.79, 6.36, 6.56], [1.96, 9.66, 6.57], [5.67, 3.12, 6.53], [-1.68, 5.21, 9.86], [-3.75, 8.31, 9.85], [0.14, 1.9, 9.45], [1.93, 5.34, 9.68], [-0.04, 8.5, 9.82], [3.82, 1.96, 9.48], [5.69, 5.25, 9.46], [3.68, 8.68, 9.71], [7.71, 2.0, 9.49], [-1.81, 3.06, 6.6]], "top_of_the_easiest_route_A": [[0.0, 0.0, 22.28], [-1.45, 3.33, 22.35], [-3.43, 6.1, 22.3], [-2.02, 9.36, 22.35], [2.08, 3.74, 22.3], [0.0, 6.51, 22.53], [1.36, 9.69, 22.3], [5.64, 3.26, 22.18], [3.49, 6.84, 22.35], [9.61, 1.35, 1.14], [7.44, 4.28, 1.16], [5.31, 7.64, 1.14], [2.0, 0.78, 1.14], [0.26, 4.25, 1.18], [-2.08, 7.42, 1.18], [5.62, 1.18, 1.16], [3.86, 4.31, 1.16], [1.83, 7.86, 1.18], [9.04, 2.17, 20.0], [0.0, 0.0, 19.83], [0.77, 2.98, 19.95], [-3.44, 7.62, 19.95], [3.0, 0.85, 20.0], [3.9, 3.78, 19.94], [-1.33, 5.28, 19.96], [-0.4, 8.28, 19.96], [6.06, 1.49, 19.94], [6.96, 4.5, 19.94], [1.74, 5.97, 19.96], [2.68, 8.94, 19.95], [4.88, 6.74, 20.0], [-0.99, 3.49, 20.52], [1.18, 1.27, 20.56], [2.13, 4.2, 20.49], [-2.11, 8.88, 20.52], [4.35, 2.07, 20.63], [5.26, 4.96, 20.63], [0.0, 6.51, 20.6], [0.94, 9.51, 20.49], [7.31, 2.73, 20.63], [-3.06, 5.83, 20.49], [3.12, 7.15, 20.52], [9.59, 0.39, 20.56], [6.15, 8.11, 20.56], [3.52, 9.18, 0.22], [7.62, 2.18, 0.18], [5.58, 5.51, 0.18], [-4.07, 8.22, 0.22], [0.56, 2.13, 0.22], [-1.73, 5.23, 0.85], [-0.24, 8.65, 0.85], [3.72, 2.08, 0.18], [1.98, 5.65, 0.85], [-3.91, 8.58, 2.61], [0.09, 2.16, 2.62], [-2.04, 5.52, 2.98], [-0.06, 8.78, 3.0], [3.69, 2.18, 2.6], [1.74, 5.45, 2.99], [3.65, 8.84, 2.62], [7.5, 2.2, 2.6], [5.57, 5.48, 2.59], [-0.08, 0.02, 4.23], [9.26, 3.3, 4.29], [7.35, 6.57, 4.24], [3.72, 0.09, 4.36], [1.78, 3.23, 4.17], [-0.1, 6.56, 4.31], [7.51, 0.11, 4.24], [5.53, 3.33, 4.26], [3.68, 6.57, 4.27], [-1.96, 7.7, 5.83], [1.7, 1.08, 5.71], [-0.15, 4.4, 5.72], [1.78, 7.66, 5.77], [5.58, 1.15, 5.75], [3.64, 4.5, 5.69], [5.54, 7.65, 5.73], [9.32, 1.12, 5.74], [7.42, 4.37, 5.75], [-3.87, 8.71, 7.32], [-0.06, 2.2, 7.33], [-1.91, 5.42, 7.33], [-0.13, 8.69, 7.42], [3.52, 2.31, 6.76], [1.79, 5.46, 7.34], [3.61, 8.76, 7.38], [7.44, 2.21, 7.23], [5.55, 5.56, 7.25], [-0.05, 6.48, 8.84], [-2.11, 9.71, 9.07], [1.96, 3.24, 8.74], [3.66, 6.65, 8.83], [7.28, 0.02, 8.83], [5.79, 3.62, 8.76], [7.62, 6.37, 8.76], [-0.19, 0.02, 8.83], [-1.87, 3.25, 8.83], [-2.11, 7.47, 10.3], [1.45, 0.64, 10.55], [0.12, 4.3, 10.21], [1.73, 7.62, 10.21], [5.53, 1.05, 10.22], [3.8, 4.19, 10.08], [5.24, 7.73, 10.32], [9.3, 1.33, 10.26], [7.5, 4.38, 10.24], [-3.36, 7.51, 12.46], [-1.31, 5.24, 12.29], [-0.34, 8.28, 12.27], [0.85, 2.96, 12.42], [1.77, 5.95, 12.29], [2.75, 8.96, 12.32], [3.0, 0.72, 12.63], [3.91, 3.77, 12.43], [4.88, 6.76, 12.47], [0.12, -0.01, 12.53], [6.13, 1.47, 12.46], [7.0, 4.47, 12.5], [9.15, 2.17, 12.48], [-2.09, 8.76, 13.08], [0.03, 6.5, 12.93], [0.97, 9.48, 13.0], [2.17, 4.23, 13.03], [3.1, 7.2, 13.0], [9.63, 0.44, 13.09], [4.37, 2.01, 13.04], [5.26, 4.99, 13.05], [6.18, 8.0, 13.11], [1.31, 1.28, 13.23], [7.42, 2.71, 13.08], [-2.99, 5.74, 13.07], [-0.88, 3.49, 13.04], [-2.99, 5.74, 14.96], [-0.86, 3.5, 14.93], [0.03, 6.5, 14.86], [1.31, 1.27, 15.05], [2.18, 4.25, 14.93], [3.07, 7.23, 14.9], [-2.12, 8.75, 14.96], [4.35, 2.0, 14.97], [5.24, 5.0, 14.96], [6.14, 8.0, 14.98], [0.92, 9.48, 14.91], [7.41, 2.72, 14.97], [9.58, 0.46, 14.96], [-1.69, 7.0, 15.55], [0.44, 4.75, 15.53], [1.33, 7.73, 15.52], [2.63, 2.52, 15.6], [3.5, 5.5, 15.55], [4.38, 8.47, 15.55], [4.81, 0.25, 15.55], [5.66, 3.24, 15.56], [6.55, 6.24, 15.58], [-3.85, 9.27, 15.58], [7.84, 0.96, 15.57], [8.7, 3.98, 15.58], [-0.44, 1.75, 15.58], [8.7, 3.98, 17.47], [-0.45, 1.75, 17.45], [0.44, 4.76, 17.43], [-3.86, 9.28, 17.45], [2.6, 2.53, 17.47], [3.5, 5.51, 17.46], [-1.7, 7.01, 17.44], [4.78, 0.25, 17.46], [5.66, 3.25, 17.45], [6.56, 6.26, 17.46], [1.32, 7.74, 17.42], [7.82, 0.96, 17.45], [4.37, 8.48, 17.43], [-1.29, 5.26, 18.07], [0.84, 3.01, 18.05], [1.74, 5.99, 18.06], [3.04, 0.79, 18.09], [3.93, 3.77, 18.07], [4.83, 6.75, 18.09], [-0.4, 8.26, 18.06], [6.07, 1.49, 18.06], [6.96, 4.49, 18.07], [-3.42, 7.54, 18.06], [2.64, 8.96, 18.05], [9.09, 2.21, 18.1], [0.02, -0.01, 17.98], [5.46, 7.63, 3.39], [9.41, 1.21, 3.4], [7.37, 4.36, 3.44], [-1.98, 7.71, 3.51], [1.87, 1.0, 3.4], [-0.16, 4.35, 3.4], [1.82, 7.66, 3.46], [5.6, 1.2, 3.45], [3.67, 4.38, 3.39], [-3.81, 6.54, 6.51], [-0.12, 0.02, 6.56], [-1.97, 3.28, 6.56], [-0.08, 6.56, 6.57], [-1.96, 9.88, 6.71], [1.7, 3.35, 6.42], [3.65, 6.61, 6.57], [1.75, 9.81, 6.55], [5.5, 3.33, 6.57], [-1.79, 5.33, 9.78], [-4.01, 8.42, 9.56], [0.1, 2.19, 9.67], [1.91, 5.47, 9.72], [-0.22, 8.57, 9.85], [3.39, 1.77, 10.79], [5.64, 5.68, 9.55], [3.46, 8.9, 9.83], [7.35, 2.2, 9.46], [4.17, 2.24, 8.73]]}, "notes_on_the_results": {"doubts": ["For the Co interstitial, at the interface: the final single point at its highest point along [-101] is magnetic, which lowers it by 0.15 eV in r²SCAN, and it wasn't relaxed in that state.", "For the Co interstitial, at the interface: the final single point at its highest point along [1-21] is magnetic, which lowers it by 0.15 eV in r²SCAN, and it wasn't relaxed in that state."]}, "run_times": ["search for forms and paths on the learned potential PET-OMAT (213 atoms): 8,474 s on 16 vCPUs (AMD EPYC).", "r²SCAN relaxations of forms, paths and saddles in the DFT code, 43 runs (97 to 213 atoms): 193 to 2,215 s each on 8 vCPUs (AMD EPYC, Intel Xeon).", "search for forms and paths on the learned potential PET-OMAT, 14 runs (97 to 213 atoms): 3 to 2,914 s each on 8 vCPUs (AMD EPYC, Intel Xeon).", "r²SCAN single point, with a search for lower electronic states, in the DFT code, 16 runs (213 atoms): 37 to 63 s each on one H200.", "PBEsol stresses of the perfect crystal, for its lattice, in the DFT code (3 atoms): 6 s on 16 vCPUs (AMD EPYC).", "PBEsol single point, with a search for lower electronic states, in the DFT code, 2 runs (213 atoms): 18 to 25 s each on one H200.", "RPBE stresses of the perfect crystal, for its lattice, in the DFT code (3 atoms): 6 s on 16 vCPUs (AMD EPYC).", "RPBE single point, with a search for lower electronic states, in the DFT code, 2 runs (213 atoms): 22 to 23 s each on one H200.", "r²SCAN single point, with a search for lower electronic states, in the DFT code (212 atoms): 608 s on 16 vCPUs (AMD EPYC).", "PBEsol single point, with a search for lower electronic states, in the DFT code (212 atoms): 225 s on 16 vCPUs (AMD EPYC).", "RPBE single point, with a search for lower electronic states, in the DFT code (212 atoms): 487 s on 16 vCPUs (Intel Xeon).", "r²SCAN single point, with a search for lower electronic states, in the DFT code, 10 runs (96 to 97 atoms): 340 to 845 s each on 8 vCPUs (AMD EPYC, Intel Xeon).", "PBEsol single point, with a search for lower electronic states, in the DFT code, 3 runs (96 to 97 atoms): 149 to 194 s each on 8 vCPUs (AMD EPYC).", "RPBE single point, with a search for lower electronic states, in the DFT code, 3 runs (96 to 97 atoms): 137 to 247 s each on 8 vCPUs (AMD EPYC)."]}